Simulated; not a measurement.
{"step": "AlH2(acac)* → AlH(acac)* + H*", "abbreviations": {"acac": "acetylacetonate, C5H7O2"}, "face": "θ-CuAl₂(001)", "method": "r²SCAN+rVV10 single points in two plane-wave PAW programs, our DFT code and VASP 6.6.1 (at 600 eV, mostly on its GW or hard potentials, with real-space projectors and from a rough start in RPBE), on a saddle and the minima on its two sides, as rev-vdW-DF2 made them from a learned potential's path. They share the slab of 88 atoms, the k-mesh and the smearing. Both values are without spin, so that they can be compared. rev-vdW-DF2 found no moment at the saddle, though r²SCAN may have a lower, magnetic state. The minima needn't be the lowest states of the reactants and products, and a star marks what is adsorbed. This tests the programs, and says nothing of the functional's own error.", "bonded": {"before": "Al to 2 Al; O to 1 Al (×2); C to 1 Al; H to 1 Al", "top": "Al to 3 Al; O to 1 Al (×2); C to 1 Al; H to 1 Al", "after": "Al to 3 Al; O to 1 Al (×2); C to 1 Al; H to 1 Al and 1 Cu"}, "top_above_the_minimum_before_it_eV": {"our DFT code": 0.543, "VASP": 0.537, "difference": "0.006 eV, 1.1% of their mean size"}, "top_above_the_minimum_after_it_eV": {"our DFT code": 0.063, "VASP": 0.06, "difference": "0.003 eV, of values near zero"}, "run_times": ["r²SCAN+rVV10 single point on a slab in our DFT code, with a search for lower electronic states, 3 runs (105 atoms): 141 to 222 s each on 16 vCPUs (AMD EPYC)."]}